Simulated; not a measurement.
{"formula": "Fr2PdCl5", "space_group": "P4/mmm", "property": "phonon spectrum", "method": {"name": "harmonic phonons by finite displacements in r²SCAN+rVV10", "program": "The DFT code for the forces and phonopy 4.13 for the interpolation, with our own scripts for the force constants and sums", "known_error": "In our tests of r²SCAN on magnetic insulators, mostly with a U, the highest optical frequency at Γ, without any longitudinal shift, was typically 1% from the measured one and at worst 35% (17 crystals), and the entropy, which lacks the spins' part, up to 22% too low (4)."}, "notes": ["The force constants are from frozen waves at 6 distinct wavevectors, on a superlattice that is at least 10 Å across.", "The sums over the modes are given whether or not the crystal survives to each temperature, and leave out anharmonicity, thermal expansion and the spins' part.", "An instability between the calculated wavevectors could be missed, as could a weak one to a uniform strain.", "The Debye temperature is that of a Debye spectrum with the same mean frequency, and can lie far from the usual one, which rests on the sound waves.", "The dispersion's lines are in the reciprocal axes of the conventional cell, and run from Γ up to the wave that doubles the primitive cell. A point with * is interpolated, which is least sure for the lowest branches, and can make a real mode imaginary. Without the LO–TO splitting, its longitudinal modes may be too low at ζ = 0, and any interpolated point is less sure.", "The vibrations are calculated without spin–orbit coupling, which can shift them with such heavy atoms.", "The remaining notes are on the crystal's structure and ground state.", "Nearly all the compounds of Fr from which the hull is built are copies of like elements' compounds, so a missing competing phase is likelier than usual.", "r²SCAN+rVV10 can choose the wrong magnetic order, or give one to a crystal that really has none."], "caution": "Some of these results are doubtful; see the notes after them.", "structure": {"cell": {"a": 7.244, "c": 5.091}, "sites": [["Fr", "2e", 0, 0.5, 0.5], ["Pd", "1a", 0, 0, 0], ["Cl", "1b", 0, 0, 0.5], ["Cl", "4j", 0.2287, 0.2287, 0]], "relaxed_in": "r²SCAN+rVV10", "starting_structure": "a guess, made by putting other elements into another crystal's structure, with its cell estimated from like compounds, by learned potentials and a fit to DFT's volumes"}, "values": {"has_imaginary_modes": null, "highest_frequency_cm-1": 326, "optical_frequencies_at_gamma_cm-1": [42, 42, 47, 67, 67, 72, 92, 126, 126, 142, 147, 147, 175, 175, 175, 181, 246, 258, 288, 315, 315], "frequencies_at_zone_boundary_cm-1": {"M": [8, 41, 41, 44, 47, 59, 62, 62, 64, 100, 125, 125, 144, 150, 150, 167, 177, 177, 182, 253, 258, 285, 315, 315], "X": [22, 29, 29, 31, 41, 59, 66, 67, 68, 96, 125, 126, 143, 147, 150, 173, 173, 178, 181, 249, 258, 287, 308, 326], "Z": [29, 29, 45, 47, 47, 59, 68, 68, 90, 95, 95, 96, 145, 158, 158, 161, 170, 172, 172, 198, 246, 287, 313, 313], "R": [31, 32, 45, 46, 47, 52, 67, 78, 94, 94, 96, 98, 144, 157, 159, 163, 170, 170, 173, 195, 249, 285, 306, 318], "A": [33, 33, 40, 44, 44, 50, 78, 78, 97, 97, 98, 98, 144, 154, 163, 163, 169, 171, 171, 192, 253, 283, 309, 309]}, "dispersion_cm-1": {"(ζ, 0, 0)": {"ζ = 0": [0, 0, 0, 42, 42, 47, 67, 67, 72, 92, 126, 126, 142, 147, 147, 175, 175, 175, 181, 246, 258, 288, 315, 315], "ζ = 1/8*": [6, 9, 15, 41, 43, 47, 67, 67, 71, 93, 126, 126, 142, 147, 148, 174, 175, 176, 181, 247, 258, 287, 314, 317], "ζ = 1/4*": [12, 18, 25, 37, 45, 48, 67, 68, 70, 94, 125, 126, 142, 147, 148, 174, 174, 177, 181, 248, 258, 287, 312, 321], "ζ = 3/8*": [18, 26, 30, 32, 43, 55, 66, 68, 68, 96, 125, 126, 143, 147, 149, 173, 174, 178, 181, 249, 258, 286, 309, 325], "ζ = 1/2": [22, 29, 29, 31, 41, 59, 66, 67, 68, 96, 125, 126, 143, 147, 150, 173, 173, 178, 181, 249, 258, 287, 308, 326]}, "(ζ, ζ, 0)": {"ζ = 0": [0, 0, 0, 42, 42, 47, 67, 67, 72, 92, 126, 126, 142, 147, 147, 175, 175, 175, 181, 246, 258, 288, 315, 315], "ζ = 1/8*": [13, 14, 17, 40, 44, 46, 67, 68, 71, 94, 126, 126, 142, 148, 148, 173, 175, 176, 181, 247, 258, 287, 315, 316], "ζ = 1/4*": [19, 25, 31, 41, 44, 48, 66, 67, 69, 96, 125, 125, 143, 148, 148, 171, 176, 177, 181, 249, 258, 286, 316, 318], "ζ = 3/8*": [13, 36, 41, 42, 45, 55, 62, 64, 68, 99, 125, 125, 144, 149, 149, 169, 176, 177, 181, 252, 258, 285, 315, 317], "ζ = 1/2": [8, 41, 41, 44, 47, 59, 62, 62, 64, 100, 125, 125, 144, 150, 150, 167, 177, 177, 182, 253, 258, 285, 315, 315]}, "(0, 0, ζ)": {"ζ = 0": [0, 0, 0, 42, 42, 47, 67, 67, 72, 92, 126, 126, 142, 147, 147, 175, 175, 175, 181, 246, 258, 288, 315, 315], "ζ = 1/8*": [14, 14, 22, 42, 42, 47, 67, 67, 71, 92, 121, 121, 142, 150, 150, 174, 174, 174, 183, 246, 248, 288, 315, 315], "ζ = 1/4*": [24, 24, 42, 42, 44, 46, 66, 66, 71, 91, 111, 111, 144, 154, 154, 172, 174, 174, 186, 221, 246, 288, 314, 314], "ζ = 3/8*": [29, 29, 45, 45, 45, 57, 67, 67, 82, 90, 100, 100, 145, 157, 157, 171, 173, 173, 179, 199, 246, 287, 313, 313], "ζ = 1/2": [29, 29, 45, 47, 47, 59, 68, 68, 90, 95, 95, 96, 145, 158, 158, 161, 170, 172, 172, 198, 246, 287, 313, 313]}}, "density_of_states": {"bin_width_cm-1": 20, "percent_of_modes": [1, 11, 13, 11, 7, 4, 2, 12, 15, 4, 1, 1, 6, 0, 4, 7, 1]}, "mean_frequency_cm-1": 137, "mean_frequency_by_element_cm-1": {"Fr": 44, "Pd": 171, "Cl": 168}, "debye_temperature_of_the_mean_frequency_K": 263, "widest_gap_cm-1": 25, "branch_groups": [{"branches": 12, "range_cm-1": [0, 126], "kinetic_energy_percent": {"Fr": 50, "Cl": 39, "Pd": 11}}, {"branches": 9, "range_cm-1": [142, 258], "kinetic_energy_percent": {"Cl": 91}}, {"branches": 1, "range_cm-1": [283, 288], "kinetic_energy_percent": {"Cl": 100}}, {"branches": 2, "range_cm-1": [306, 326], "kinetic_energy_percent": {"Cl": 54, "Pd": 45}}], "zero_point_energy_meV_per_atom": 25.5, "vibrational_free_energy_meV_per_atom": {"50 K": 24, "100 K": 17, "200 K": -11, "298 K": -49, "600 K": -210, "1000 K": -484}, "vibrational_entropy_J_per_K_mol_atoms": {"50 K": 8.7, "100 K": 18.7, "200 K": 32.8, "298 K": 42.1, "600 K": 59.1, "1000 K": 71.7}, "isochoric_heat_capacity_J_per_K_mol_atoms": {"50 K": 11.0, "100 K": 17.8, "200 K": 22.5, "298 K": 23.7, "600 K": 24.6, "1000 K": 24.8}, "isochoric_specific_heat_at_298_K_J_per_g_K": 0.26, "mean_on_site_force_constant_N_per_m": {"Fr": 31, "Pd": 258, "Cl": 70}, "rms_displacement_along_one_axis_at_298_K_Å": null, "rms_displacement_along_one_axis_at_0_K_Å": null, "rms_displacement_by_axis_at_298_K_Å": null}, "ground_state": {"method": "r²SCAN+rVV10", "program": "dft", "energy_above_hull_meV_per_atom": 0, "magnetic_order": "antiferromagnetic"}, "notes_on_the_results": {"notes": ["No Born charges could be had, so the LO–TO splitting is left out near Γ, and the top of each band of modes may be too low. So may the highest frequency, and any gap between the bands may be too wide or not be real.", "The zone's boundary is listed only where a wave doubles the cell. The softest mode there has 89% of its kinetic energy on Fr and 11% on Cl, and moves the atoms mostly perpendicular to c. Fr moves furthest.", "A mode at Γ or on the zone's boundary is too soft, beside the calculation's noise, to be sure of its frequency or that it's real, so the displacements are unsettled and may be far off, and the sums at 50 to 200 K are less sure than the rest.", "The forces are those of its calculated antiferromagnetic order at 0 K.", "The remaining notes are on the crystal's structure and ground state.", "In r²SCAN+rVV10, a gap as narrow as this crystal's is often half the real one, or less."]}, "run_times": {"this_property": ["r²SCAN+rVV10 single point, 28 runs (spin-polarised): from 1.7 min (16 atoms, 96 k-points) to 18 min (32 atoms, 48 k-points) on 16 vCPUs (Intel Xeon), summing to 5.0 h.", "PBEsol+U single point, 4 runs: from 19 s (8 atoms, 320 k-points) to 47 s (16 atoms, 192 k-points) on 4 vCPUs (Intel Xeon), summing to 2.1 min.", "PBEsol+U relaxation (16 atoms, 3×3×3 k-mesh, 5 steps): 59 s on 4 vCPUs (Intel Xeon).", "PBEsol+U single point with band energies (8 atoms, 320 k-points, bands at 108 k-points): 34 s on 4 vCPUs (Intel Xeon).", "phonopy, phonon spectrum and thermal properties from given force constants (8 atoms): 2 s on 4 vCPUs (AMD EPYC).", "phonopy, phonon density of states from given force constants (8 atoms): 2 s on 4 vCPUs (AMD EPYC).", "phonopy, phonon dispersion from given force constants (8 atoms): 2 s on 4 vCPUs (AMD EPYC).", "Together these used 81 vCPU-hours."]}}